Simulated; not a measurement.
{"series": "Adsorption of the compounds MMe3 on a free monolayer of WS₂", "what_changes": "the central atom M", "about": "These values are gathered from the members' own records, and the series may have further members that aren't given here. A pair of members is compared in the methods that have both. The methods disagree on it if two put it in opposite orders, each by more than any stated margin, and it's otherwise too close to tell if one is within that margin. Signs are counted likewise. A percentage is null where the mean size is within the margin. Agreement between methods doesn't show that they're right.", "quantities": [{"quantity": "adsorption energy, in eV", "methods_and_checks": ["Plane-wave PAW DFT, with one adsorbate in a periodic slab's cell. A learned potential proposed the poses, r²SCAN+rVV10 relaxed the best, and the other functionals took its lowest structure, which they relaxed again on metals and left as it was elsewhere, so another form may be lower in them. Each value is for the lowest structure found in which the adsorbate stays whole, counted from the clean slab and the free adsorbate, and is negative for binding. A member that reacted in every start, or in effect in its lowest structure, is missing. Reactions weren't searched for and no barrier was calculated, so a member with no remark on a lower product may be only metastable too. Members can also differ in their cell, as each one's coverage shows, and unlike surfaces in their slab's thickness and in how fully they're ended."], "members": [{"member": "AlMe3", "note": "0.7 per nm²; Al partly bonded to the surface's S at 2.86 Å; counted from the monomer, though its vapour can be largely dimers; its class is unchecked against measurements", "r²SCAN+rVV10": -0.53, "rev-vdW-DF2": -0.5, "RPBE-D3": -0.6, "HSE06-D3": -0.8, "ωB97M-V": -0.61}, {"member": "GaMe3", "note": "0.7 per nm²; no bond to the surface; its class is unchecked against measurements", "r²SCAN+rVV10": -0.49, "rev-vdW-DF2": -0.46, "RPBE-D3": -0.56, "HSE06-D3": -0.75, "ωB97M-V": -0.57}, {"member": "InMe3", "note": "0.7 per nm²; In partly bonded to the surface's S at 3.08 Å; its class is unchecked against measurements", "r²SCAN+rVV10": -0.56, "rev-vdW-DF2": -0.51, "RPBE-D3": -0.63, "HSE06-D3": -0.85, "ωB97M-V": -0.63}], "agreement": {"margin": 0.05, "all methods": {"on_each_member's_sign": {"agree": 3, "disagree": 0}, "on_each_pair's_order": {"agree": 0, "disagree": 0, "too_close_to_tell": 3}}, "rev-vdW-DF2 against r²SCAN+rVV10": {"on_each_member's_sign": {"agree": 3, "disagree": 0}, "on_each_pair's_order": {"agree": 0, "disagree": 0, "too_close_to_tell": 3}, "mean_difference": 0.0367, "mean_absolute_difference_as_percent_of_the_mean_size": 7.0, "mean_absolute_difference_in_changes_between_members_as_percent_of_their_mean_size": null}, "RPBE-D3 against r²SCAN+rVV10": {"on_each_member's_sign": {"agree": 3, "disagree": 0}, "on_each_pair's_order": {"agree": 1, "disagree": 0, "too_close_to_tell": 2}, "mean_difference": -0.07, "mean_absolute_difference_as_percent_of_the_mean_size": 13.3, "mean_absolute_difference_in_changes_between_members_as_percent_of_their_mean_size": null}, "HSE06-D3 against r²SCAN+rVV10": {"on_each_member's_sign": {"agree": 3, "disagree": 0}, "on_each_pair's_order": {"agree": 1, "disagree": 0, "too_close_to_tell": 2}, "mean_difference": -0.273, "mean_absolute_difference_as_percent_of_the_mean_size": 51.9, "mean_absolute_difference_in_changes_between_members_as_percent_of_their_mean_size": null}, "ωB97M-V against r²SCAN+rVV10": {"on_each_member's_sign": {"agree": 3, "disagree": 0}, "on_each_pair's_order": {"agree": 1, "disagree": 0, "too_close_to_tell": 2}, "mean_difference": -0.0767, "mean_absolute_difference_as_percent_of_the_mean_size": 14.6, "mean_absolute_difference_in_changes_between_members_as_percent_of_their_mean_size": null}}}]}